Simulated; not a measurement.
{"material": "R3c BiAlO₃(11-20) on Cc Cu₂GeSe₃(010)", "family": "junctions of semiconductors and insulators", "design": {"substrate": "Cu2GeSe3", "film": "BiAlO3", "fit": 1}, "method": "One abrupt interface between two stoichiometric slabs in vacuum, at 0 K, with the film strained to the substrate. Indices are on the axes of each space group's standard setting. Each crystal was relaxed beforehand in r²SCAN+rVV10 in VASP. The learned potential PET-MAD ranked its faces and endings, and with D3 chose the arrangement, and but for magnetic metals and some other magnets set the film's thinning and inner displacements and each slab's far face, which DFT holds as they are. r²SCAN+rVV10 in our DFT code (PAW, 480 eV, dipole correction) relaxed up to 6 Å on each side of the interface, and the same atoms of each slab alone, for up to three pairs of endings. The values are those of the pair with the highest work of separation less the cost of its two cuts, which is the potential's less what the bare slabs gain in DFT. Band edges are those of the unstrained bulk crystals in HSE06, plus any spin–orbit shift, lined up by the atoms' potentials in each slab's middle, and followed to the interface along any field there. The spin–orbit shifts of Cu₂GeSe₃ and BiAlO₃ are HSE06's own, on that build. They're how far the whole zone's edges move, against the mean potential, when the coupling is turned on.", "check_against_measurements": {"summary": "The valence offsets were compared with published measurements on 103 pairs, whatever face was measured, and the conduction offsets on 40, many of them derived from measured gaps. They were 0.91 and 0.93 eV off (root mean square). Half of the valence offsets were within 0.38 eV, but 19 missed by over 1 eV, and the worst by 3.9 eV. Sorted afterwards, those with a face that is said to be made neutral by a partly filled plane, or with a warning of a field, did no better than predicting no change, and those with a gap of over 6 eV were about 1.2 eV off. The work and the dipole are unchecked. About a fifth of the library was added after this comparison: most of its magnets, ordered alloys and semimetals, every crystal of over 24 atoms, and those with Pr, Nd or a noble gas.", "properties": {"valence offset": {"bar": "missed, with a mean error in a change of 0.92 eV, against a bar of 0.35 and 1.76 for predicting no change", "least_change_taken_as_resolved": "0.95 eV"}, "conduction offset": {"bar": "missed, with a mean error in a change of 0.70 eV, against a bar of 0.35 and 1.42 for predicting no change", "least_change_taken_as_resolved": "0.95 eV"}}}, "known_limit": "Our DFT code often warns that a k-mesh, which is shifted off Γ, lacks the crystal's symmetry. For 107 bulk crystals with that warning, the HSE06 gaps were within 0.1 eV of VASP's. Its effect on the slabs is untested.", "warnings": ["Nothing tests how far the two crystals would react in time, or whether this interface could be grown. Other faces, endings or oxygen contents can give very different values."], "caution": "Some of these results are doubtful; see the notes after them.", "substrate": {"formula": "Cu2GeSe3", "space_group": "Cc", "lattice_lengths_A": [6.754, 11.783, 6.797], "face": "(010)", "cells_in_the_ending": 1, "outer_planes_before_relaxing": "CuGeSe₂, Cu₂Se₂ at 1.9 Å", "on_the_relaxed_bare_face": "each element's outermost atom lies at a depth of 0.0 Å for Se, 0.8 Å for Ge and 0.8 Å for Cu", "hse06_gap_eV": 0.43, "r2scan_rvv10_gap_without_spin_orbit_coupling_eV": 0.08, "spin_orbit_coupling_included": true, "bare_ionisation_energy_eV": 5.29, "bare_electron_affinity_eV": 4.86}, "film": {"formula": "BiAlO3", "space_group": "R3c", "lattice_lengths_A": [5.351, 5.351, 13.242], "face": "(11-20)", "cells_in_the_ending": 1, "outer_planes_before_relaxing": "O₂, Bi₂Al₂O at 1.4 Å, O at 1.7 Å, O₄ at 2.8 Å (the cut goes through a plane of O₄, and leaves it partly filled, with O₂)", "on_the_relaxed_bare_face": "each element's outermost atom lies at a depth of 0.0 Å for Bi, 1.0 Å for O and 2.3 Å for Al", "note": "The lattice lengths are the unstrained crystal's, and the bare levels the strained film's.", "hse06_gap_eV": 3.56, "r2scan_rvv10_gap_without_spin_orbit_coupling_eV": 3.33, "spin_orbit_coupling_included": true, "bare_ionisation_energy_eV": 6.43, "bare_electron_affinity_eV": 2.88}, "fit": "2 cells of BiAlO₃(11-20) on 2 of Cu₂GeSe₃(010), with [2-201] along [101], in 86.7 Å² and 236 atoms; the film is strained by +3.5% and +2.5% in the plane and −1.3% along its normal", "values": {"valence_offset_eV": -2.97, "conduction_offset_eV": 0.15, "work_of_separation_J_per_m2": null, "shortest_distance_across_A": 1.78, "interface_dipole_eV": null, "alignment": "between types I and II, as the two conduction edges are nearly level"}, "standard_errors": {"work_of_separation_J_per_m2": null, "valence_offset_eV": 0.06, "conduction_offset_eV": 0.06, "interface_dipole_eV": null, "shortest_distance_across_A": 0.03}, "definitions": {"valence_offset_eV": "The film's valence edge less the substrate's.", "conduction_offset_eV": "The film's conduction edge less the substrate's.", "work_of_separation_J_per_m2": "The energy to part the interface into two relaxed slabs, with the film still strained.", "shortest_distance_across_A": "The shortest distance between an atom of the substrate and one of the film.", "interface_dipole_eV": "How far joining raises the film's levels against the substrate's, from where a common vacuum level puts them.", "standard_errors": "Rough allowances for tied endings, a field in a slab, charge in r²SCAN's bands or a semimetal's gap on the k-mesh. They aren't statistical, and leave out the method's own error."}, "search": ["Cu₂GeSe₃ ends, before relaxing and in one cell of its face, in CuGeSe₂, Cu₂Se₂ at 1.9 Å", "BiAlO₃ ends, before relaxing and in one cell of its face, in O₂, Bi₂Al₂O at 1.4 Å, O at 1.7 Å, O₄ at 2.8 Å (the cut goes through a plane of O₄, and leaves it partly filled, with O₂)"], "other_endings": null, "bonding": "shortest distance across 1.78 Å (O–Ge, the film's atom first); contacts within 1.17 times their covalent radii and 0.7 Å of both atoms' shortest: O–Ge 2.3 per nm² at 1.78 Å, O–Cu 2.3 per nm² at 2.05–2.06 Å, Bi–Se 4.6 per nm² at 2.84–2.99 Å", "structure": {"cell_A": [[-4.526, 6.421, 0.0], [-8.983, -6.421, 0.0], [0.0, 0.0, 56.0]], "symbols": "Se Se Cu Ge Cu Se Se Cu Ge Cu Se Se Se Se Cu Ge Cu Se Se Cu Ge Cu Se Se Se Se Cu Ge Cu Se Se Cu Ge Cu Se Se Se Se Cu Ge Cu Se Se Cu Ge Cu Se Se Se Se Cu Ge Cu Se Se Cu Ge Cu Se Se Se Se Cu Ge Cu Se Se Cu Ge Cu Se Se Se Se Cu Ge Cu Se Se Cu Ge Cu Se Se Se Se Cu Ge Cu Se Se Cu Ge Cu Se Se O O O Bi Bi Al Al O O O O O O Bi Bi Al Al O O O O O O Bi Bi Al Al O O O O O O Bi Bi Al Al O O O O O O Bi Bi Al Al O O O O O O Bi Bi Al Al O O O O O O Bi Bi Al Al O O O O O O Bi Bi Al Al O O O O O O Bi Bi Al Al O O O O O O Bi Bi Al Al O O O O O O Bi Bi Al Al O O O O O O Bi Bi Al Al O O O O O O Bi Bi Al Al O O O O O O Bi Bi Al Al O O O", "substrate_atoms": 96, "positions_from_the_learned_potential_A": [[-4.69, 3.98, 7.22], [-2.41, 0.84, 7.12], [-0.51, -0.23, 8.01], [-2.7, 3.0, 7.89], [-3.35, 0.12, 9.22], [-10.21, -2.31, 9.32], [-5.67, 0.87, 9.36], [-7.95, -3.13, 9.29], [-9.09, -6.27, 11.26], [-2.28, 3.2, 11.29], [-4.57, 4.08, 11.29], [-2.38, 0.82, 11.3], [-10.27, -2.38, 13.29], [-5.66, 0.86, 13.29], [-3.39, 0.0, 13.3], [-8.0, -3.07, 13.32], [-0.09, 0.03, 15.2], [-4.59, 4.08, 15.23], [-2.32, 0.86, 15.24], [-2.35, 3.24, 15.27], [-3.51, 0.14, 17.16], [-7.88, -3.21, 17.18], [-10.15, -2.35, 17.19], [-5.77, 0.83, 17.19], [-4.66, 4.04, 19.18], [-2.28, 0.86, 19.18], [-0.01, 0.0, 19.19], [-2.39, 3.35, 19.21], [-3.46, 0.03, 21.1], [-10.19, -2.35, 21.12], [-5.7, 0.86, 21.14], [-7.96, -3.18, 21.16], [-0.13, 0.14, 23.05], [-2.28, 3.21, 23.07], [-4.55, 4.07, 23.08], [-2.4, 0.83, 23.08], [-10.26, -2.39, 25.06], [-5.66, 0.86, 25.06], [-3.39, 0.0, 25.09], [-7.99, -3.06, 25.11], [-0.12, 0.02, 26.98], [-4.57, 4.08, 27.01], [-2.32, 0.9, 27.01], [-2.33, 3.28, 27.08], [-3.45, 0.1, 28.92], [-7.97, -3.16, 28.91], [-10.22, -2.29, 29.02], [-5.73, 0.82, 28.93], [-6.92, -2.44, 7.22], [-9.17, 0.84, 7.12], [-7.26, -0.23, 8.01], [-4.93, -3.42, 7.89], [-10.11, 0.12, 9.22], [-3.46, -2.31, 9.32], [-7.9, -5.55, 9.36], [-5.72, 3.29, 9.29], [-6.86, 0.15, 11.26], [-4.51, -3.22, 11.29], [-6.8, -2.35, 11.29], [-9.14, 0.82, 11.3], [-3.51, -2.38, 13.29], [-7.89, -5.56, 13.29], [-10.15, 0.0, 13.3], [-5.77, 3.35, 13.32], [-6.84, 0.03, 15.2], [-6.81, -2.35, 15.23], [-9.08, 0.86, 15.24], [-4.58, -3.18, 15.27], [-10.26, 0.14, 17.16], [-5.65, 3.21, 17.18], [-3.4, -2.35, 17.19], [-8.0, -5.6, 17.19], [-6.89, -2.38, 19.18], [-9.04, 0.86, 19.18], [-6.77, 0.0, 19.19], [-4.62, -3.07, 19.21], [-10.22, 0.03, 21.1], [-3.44, -2.35, 21.12], [-7.93, -5.56, 21.14], [-5.73, 3.24, 21.16], [-6.88, 0.14, 23.05], [-4.51, -3.21, 23.07], [-6.78, -2.35, 23.08], [-9.15, 0.83, 23.08], [-3.5, -2.38, 25.06], [-7.9, -5.56, 25.06], [-10.15, -0.01, 25.09], [-5.76, 3.36, 25.11], [-6.86, 0.03, 26.99], [-6.8, -2.33, 27.0], [-9.07, 0.9, 26.99], [-4.56, -3.15, 27.06], [-10.23, 0.13, 28.88], [-5.73, 3.22, 28.91], [-3.46, -2.34, 29.03], [-7.97, -5.56, 28.89], [-2.03, 1.19, 48.7], [-4.73, 3.44, 48.88], [-2.37, -1.43, 47.95], [-8.81, -5.84, 47.61], [-2.81, 3.12, 48.17], [-2.93, 0.21, 47.4], [-5.72, 3.71, 47.47], [-3.95, 1.68, 47.07], [-6.91, 2.71, 46.54], [-1.65, 0.59, 46.19], [-4.25, -0.86, 46.37], [-4.58, 4.26, 46.16], [-11.21, -3.16, 45.13], [-4.13, 2.11, 44.86], [-1.72, -1.15, 44.74], [-12.12, -1.36, 45.04], [-9.93, -4.56, 44.95], [-13.35, 0.05, 44.59], [-2.26, 0.9, 43.74], [-6.44, 2.38, 43.7], [-4.28, 4.04, 43.57], [-4.5, -0.71, 43.45], [-2.17, -1.53, 42.46], [-8.7, -5.83, 42.28], [-10.97, -2.62, 42.28], [-3.22, 0.24, 42.28], [-5.48, 3.45, 42.28], [-4.43, 1.67, 42.1], [-6.76, 2.5, 41.1], [-1.92, 0.81, 41.03], [-4.16, -0.79, 40.88], [-4.52, 4.1, 40.81], [-11.17, -3.14, 39.82], [-4.22, 2.2, 39.64], [-1.97, -1.02, 39.64], [-12.22, -1.37, 39.64], [-9.95, -4.58, 39.64], [-8.91, -6.35, 39.46], [-2.26, 0.89, 38.46], [-6.43, 2.42, 38.39], [-4.18, 4.03, 38.24], [-4.5, -0.71, 38.17], [-2.17, -1.53, 37.18], [-8.7, -5.83, 37.0], [-10.97, -2.62, 37.0], [-3.22, 0.24, 37.0], [-5.48, 3.45, 37.0], [-4.43, 1.67, 36.82], [-6.66, 2.5, 35.68], [-1.87, 0.82, 35.8], [-4.16, -0.75, 35.51], [-4.45, 4.18, 35.63], [-11.22, -3.16, 34.52], [-4.21, 2.03, 34.44], [-1.88, -1.09, 34.53], [-12.23, -1.51, 34.31], [-10.01, -4.55, 34.31], [-13.4, 0.02, 34.09], [-2.36, 0.88, 33.33], [-6.84, 2.41, 32.76], [-4.4, 3.86, 33.15], [-4.72, -1.08, 32.5], [-2.13, -1.36, 32.14], [-8.67, -6.07, 31.83], [-2.78, 3.29, 31.37], [-3.26, 0.04, 31.99], [-5.74, 3.6, 31.98], [-4.55, 1.39, 32.04], [-2.65, 0.66, 30.39], [-4.7, 3.8, 30.55], [-6.52, -2.02, 48.7], [-9.23, 0.23, 48.88], [-6.86, -4.64, 47.95], [-4.32, -2.63, 47.61], [-7.3, -0.09, 48.17], [-7.42, -3.0, 47.4], [-10.21, 0.5, 47.47], [-8.44, -1.53, 47.07], [-11.4, -0.5, 46.54], [-6.15, -2.62, 46.19], [-8.75, -4.07, 46.37], [-9.07, 1.05, 46.16], [-6.72, 0.05, 45.13], [-8.62, -1.1, 44.86], [-6.21, -4.36, 44.74], [-7.63, 1.85, 45.04], [-5.43, -1.35, 44.95], [-8.86, 3.26, 44.59], [-6.75, -2.31, 43.74], [-10.93, -0.83, 43.7], [-8.77, 0.83, 43.57], [-9.0, -3.92, 43.45], [-6.66, -4.74, 42.46], [-4.21, -2.62, 42.28], [-6.48, 0.59, 42.28], [-7.71, -2.97, 42.28], [-9.97, 0.24, 42.28], [-8.93, -1.54, 42.1], [-11.26, -0.72, 41.1], [-6.41, -2.4, 41.03], [-8.65, -4.0, 40.88], [-9.01, 0.89, 40.81], [-6.67, 0.07, 39.82], [-8.72, -1.02, 39.64], [-6.46, -4.23, 39.64], [-7.73, 1.84, 39.64], [-5.46, -1.37, 39.64], [-4.42, -3.14, 39.46], [-6.75, -2.32, 38.46], [-10.92, -0.79, 38.39], [-8.67, 0.81, 38.24], [-9.0, -3.92, 38.17], [-6.66, -4.74, 37.18], [-4.21, -2.62, 37.0], [-6.48, 0.59, 37.0], [-7.71, -2.97, 37.0], [-9.97, 0.24, 37.0], [-8.93, -1.54, 36.82], [-11.13, -0.69, 35.64], [-6.48, -2.29, 35.78], [-8.67, -4.0, 35.53], [-8.79, 0.86, 35.67], [-6.61, 0.0, 34.21], [-8.6, -1.07, 34.51], [-6.42, -4.39, 34.44], [-7.82, 1.91, 34.31], [-5.44, -1.53, 34.31], [-4.48, -3.14, 34.37], [-6.76, -2.55, 33.26], [-11.43, -1.08, 32.53], [-9.0, 0.89, 33.21], [-9.17, -4.03, 32.67], [-11.31, 1.4, 32.14], [-5.0, -3.18, 31.34], [-6.44, 0.36, 31.84], [-8.0, -2.84, 31.98], [-9.99, 0.04, 31.96], [-8.89, -1.37, 32.0], [-6.91, -2.68, 30.57], [-9.48, 0.75, 30.37]], "relaxed_positions_A": [[-4.69, 3.98, 7.22], [-2.41, 0.84, 7.12], [-0.51, -0.23, 8.01], [-2.7, 3.0, 7.89], [-3.35, 0.12, 9.22], [-10.21, -2.31, 9.32], [-5.67, 0.87, 9.36], [-7.95, -3.13, 9.29], [-9.09, -6.27, 11.26], [-2.28, 3.2, 11.29], [-4.57, 4.08, 11.29], [-2.38, 0.82, 11.3], [-10.27, -2.38, 13.29], [-5.66, 0.86, 13.29], [-3.39, 0.0, 13.3], [-8.0, -3.07, 13.32], [-0.09, 0.03, 15.2], [-4.59, 4.08, 15.23], [-2.32, 0.86, 15.24], [-2.35, 3.24, 15.27], [-3.51, 0.14, 17.16], [-7.88, -3.21, 17.18], [-10.15, -2.35, 17.19], [-5.77, 0.83, 17.19], [-4.66, 4.04, 19.18], [-2.28, 0.86, 19.18], [-0.01, 0.0, 19.19], [-2.39, 3.35, 19.21], [-3.46, 0.03, 21.1], [-10.19, -2.35, 21.12], [-5.7, 0.86, 21.14], [-7.96, -3.18, 21.16], [-0.13, 0.14, 23.05], [-2.28, 3.21, 23.07], [-4.55, 4.07, 23.08], [-2.4, 0.83, 23.08], [-10.27, -2.37, 25.07], [-5.66, 0.87, 25.08], [-3.41, 0.01, 25.08], [-8.0, -3.06, 25.1], [-0.11, 0.03, 26.97], [-4.6, 4.08, 27.02], [-2.32, 0.91, 27.0], [-2.35, 3.29, 27.06], [-3.43, 0.12, 28.91], [-7.96, -3.18, 28.94], [-10.2, -2.3, 29.0], [-5.73, 0.81, 28.94], [-6.92, -2.44, 7.22], [-9.17, 0.84, 7.12], [-7.26, -0.23, 8.01], [-4.93, -3.42, 7.89], [-10.11, 0.12, 9.22], [-3.46, -2.31, 9.32], [-7.9, -5.55, 9.36], [-5.72, 3.29, 9.29], [-6.86, 0.15, 11.26], [-4.51, -3.22, 11.29], [-6.8, -2.35, 11.29], [-9.14, 0.82, 11.3], [-3.51, -2.38, 13.29], [-7.89, -5.56, 13.29], [-10.15, 0.0, 13.3], [-5.77, 3.35, 13.32], [-6.84, 0.03, 15.2], [-6.81, -2.35, 15.23], [-9.08, 0.86, 15.24], [-4.58, -3.18, 15.27], [-10.26, 0.14, 17.16], [-5.65, 3.21, 17.18], [-3.4, -2.35, 17.19], [-8.0, -5.6, 17.19], [-6.89, -2.38, 19.18], [-9.04, 0.86, 19.18], [-6.77, 0.0, 19.19], [-4.62, -3.07, 19.21], [-10.22, 0.03, 21.1], [-3.44, -2.35, 21.12], [-7.93, -5.56, 21.14], [-5.73, 3.24, 21.16], [-6.88, 0.14, 23.05], [-4.51, -3.21, 23.07], [-6.78, -2.35, 23.08], [-9.15, 0.83, 23.08], [-3.51, -2.37, 25.06], [-7.89, -5.56, 25.08], [-10.17, 0.0, 25.07], [-5.78, 3.36, 25.1], [-6.86, 0.03, 26.97], [-6.82, -2.34, 27.02], [-9.06, 0.91, 26.98], [-4.58, -3.13, 27.05], [-10.22, 0.15, 28.87], [-5.72, 3.21, 28.94], [-3.44, -2.34, 29.0], [-7.97, -5.57, 28.92], [-2.05, 1.16, 48.67], [-4.76, 3.41, 48.85], [-2.39, -1.46, 47.92], [-8.83, -5.87, 47.59], [-2.83, 3.08, 48.15], [-2.95, 0.18, 47.38], [-5.75, 3.67, 47.44], [-3.97, 1.65, 47.04], [-6.94, 2.68, 46.51], [-1.68, 0.56, 46.16], [-4.28, -0.89, 46.34], [-4.6, 4.23, 46.13], [-11.24, -3.19, 45.11], [-4.15, 2.08, 44.84], [-1.74, -1.18, 44.71], [-12.15, -1.39, 45.02], [-9.95, -4.59, 44.92], [-13.38, 0.02, 44.56], [-2.29, 0.87, 43.71], [-6.46, 2.35, 43.67], [-4.3, 4.01, 43.54], [-4.53, -0.75, 43.43], [-2.19, -1.57, 42.44], [-8.72, -5.86, 42.25], [-10.99, -2.65, 42.26], [-3.24, 0.21, 42.25], [-5.5, 3.42, 42.26], [-4.46, 1.64, 42.07], [-6.79, 2.46, 41.08], [-1.94, 0.78, 41.01], [-4.19, -0.82, 40.86], [-4.54, 4.07, 40.79], [-11.19, -3.17, 39.8], [-4.25, 2.16, 39.61], [-1.99, -1.05, 39.62], [-12.24, -1.4, 39.61], [-9.98, -4.61, 39.62], [-8.93, -6.38, 39.43], [-2.28, 0.86, 38.44], [-6.45, 2.38, 38.37], [-4.2, 3.99, 38.22], [-4.53, -0.75, 38.15], [-2.19, -1.57, 37.16], [-8.72, -5.86, 36.97], [-10.99, -2.65, 36.98], [-3.24, 0.21, 36.97], [-5.5, 3.42, 36.98], [-4.46, 1.64, 36.79], [-6.68, 2.47, 35.67], [-1.87, 0.79, 35.8], [-4.18, -0.78, 35.5], [-4.47, 4.2, 35.65], [-11.24, -3.18, 34.52], [-4.21, 1.99, 34.36], [-1.85, -1.13, 34.5], [-12.26, -1.54, 34.3], [-10.01, -4.58, 34.29], [-13.42, 0.01, 34.09], [-2.38, 0.86, 33.34], [-6.86, 2.38, 32.73], [-4.45, 3.84, 33.19], [-4.74, -1.11, 32.49], [-2.13, -1.38, 32.12], [-8.7, -6.09, 31.77], [-2.71, 3.31, 31.29], [-3.27, 0.02, 31.97], [-5.73, 3.57, 31.96], [-4.58, 1.37, 32.05], [-2.65, 0.68, 30.4], [-4.65, 3.83, 30.56], [-6.54, -2.05, 48.67], [-9.25, 0.2, 48.85], [-6.88, -4.67, 47.92], [-4.34, -2.66, 47.59], [-7.32, -0.13, 48.15], [-7.45, -3.03, 47.38], [-10.24, 0.46, 47.44], [-8.46, -1.56, 47.04], [-11.43, -0.53, 46.51], [-6.17, -2.65, 46.16], [-8.77, -4.1, 46.34], [-9.09, 1.02, 46.13], [-6.74, 0.02, 45.11], [-8.64, -1.13, 44.84], [-6.23, -4.39, 44.71], [-7.66, 1.82, 45.02], [-5.46, -1.38, 44.92], [-8.88, 3.23, 44.56], [-6.78, -2.34, 43.71], [-10.95, -0.86, 43.67], [-8.79, 0.8, 43.54], [-9.02, -3.96, 43.43], [-6.68, -4.78, 42.44], [-4.23, -2.65, 42.25], [-6.5, 0.56, 42.26], [-7.73, -3.0, 42.25], [-9.99, 0.21, 42.26], [-8.95, -1.57, 42.07], [-11.28, -0.75, 41.08], [-6.43, -2.43, 41.01], [-8.68, -4.03, 40.86], [-9.04, 0.86, 40.79], [-6.7, 0.04, 39.8], [-8.74, -1.05, 39.61], [-6.48, -4.26, 39.62], [-7.75, 1.81, 39.61], [-5.49, -1.4, 39.62], [-4.44, -3.17, 39.43], [-6.77, -2.35, 38.44], [-10.94, -0.83, 38.37], [-8.69, 0.78, 38.22], [-9.02, -3.96, 38.15], [-6.68, -4.78, 37.16], [-4.23, -2.65, 36.97], [-6.5, 0.56, 36.98], [-7.73, -3.0, 36.97], [-9.99, 0.21, 36.98], [-8.95, -1.57, 36.79], [-11.15, -0.72, 35.63], [-6.46, -2.31, 35.81], [-8.69, -4.03, 35.52], [-8.8, 0.84, 35.67], [-6.62, -0.02, 34.23], [-8.6, -1.08, 34.46], [-6.41, -4.43, 34.39], [-7.82, 1.88, 34.28], [-5.46, -1.56, 34.3], [-4.49, -3.17, 34.36], [-6.82, -2.56, 33.31], [-11.45, -1.1, 32.51], [-9.04, 0.85, 33.22], [-9.19, -4.04, 32.66], [-11.34, 1.39, 32.13], [-4.93, -3.17, 31.28], [-6.45, 0.32, 31.76], [-7.98, -2.87, 31.97], [-10.01, 0.02, 31.94], [-8.9, -1.39, 32.02], [-6.86, -2.63, 30.6], [-9.47, 0.75, 30.37]], "largest_force_eV_per_A": 0.064}, "notes_on_the_results": {"warnings": ["In the slab of BiAlO₃, the elements' potentials have shifted from the bulk's by amounts that differ by 0.25 eV, and their mean places its edges.", "BiAlO₃'s bare levels, and so the dipole, are those of its partly filled plane, and may be far from a real surface's. So may the line-up, where the crystals hardly bond.", "Alone, the slab of BiAlO₃ has rearranged, moving an atom of Bi by 4.1 Å. Its bare levels are that slab's, and the work is measured against it.", "The comparison with measurements had no search of the whole zone, and took every spin–orbit shift from r²SCAN, so it doesn't test how the edges of Cu₂GeSe₃ and BiAlO₃ are found here.", "Another pair of endings ties with the first, in this ranking or in the potential's alone, so its values could have come first."], "why_null": "Values of work_of_separation_J_per_m2, interface_dipole_eV and other_endings that aren't known to be sound are left out."}, "run_times": ["structure search with the learned potential PET-MAD and D3 (236 atoms): 1,565 s on 16 vCPUs (AMD EPYC).", "r²SCAN+rVV10 potentials and edges of a bulk crystal in our DFT code, 2 runs (10 to 12 atoms): 5 to 21 s each on 16 vCPUs (AMD EPYC).", "HSE06 band edges of a bulk crystal in our DFT code, 2 runs (10 to 12 atoms): 10 to 28 s each on 16 vCPUs (AMD EPYC).", "r²SCAN+rVV10 relaxation of a slab in our DFT code, 8 runs (96 to 236 atoms): 164 to 3,625 s each on 16 vCPUs (AMD EPYC, Intel Xeon).", "r²SCAN+rVV10 single point of a slab in our DFT code, 7 runs (96 to 236 atoms): 87 to 748 s each on 16 vCPUs (AMD EPYC, Intel Xeon).", "HSE06 band edges of Cu₂GeSe₃, at listed points and over the zone, in our DFT code (12 atoms): 37 s on 16 vCPUs (AMD EPYC).", "HSE06 band edges of Cu₂GeSe₃ over the zone, without and with spin–orbit coupling, each started from r²SCAN, in our DFT code (12 atoms): 747 s on 16 vCPUs (Intel Xeon).", "HSE06 band edges of BiAlO₃, at listed points and over the zone, in our DFT code (10 atoms): 27 s on 16 vCPUs (AMD EPYC).", "HSE06 band edges of BiAlO₃ over the zone, without and with spin–orbit coupling, each started from r²SCAN, in our DFT code (10 atoms): 549 s on 16 vCPUs (Intel Xeon)."]}